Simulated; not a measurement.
{"material": "Cmcm Pd₃S(001) on I-42d CaGeN₂(100)", "family": "metals on semiconductors and insulators", "design": {"substrate": "CaGeN2", "film": "Pd3S", "fit": 1}, "method": "One abrupt interface between two stoichiometric slabs in vacuum, at 0 K, with the film strained to the substrate. Indices are on the axes of each space group's standard setting. Each crystal was relaxed beforehand in r²SCAN+rVV10 in VASP. The learned potential PET-MAD ranked its faces and endings, and with D3 chose the arrangement, and but for magnetic metals and some other magnets set the film's thinning and inner displacements and each slab's far face, which DFT holds as they are. r²SCAN+rVV10 in our DFT code (PAW, 480 eV, dipole correction) relaxed up to 6 Å on each side of the interface, and the same atoms of each slab alone, for up to three pairs of endings. The values are those of the pair with the highest work of separation less the cost of its two cuts, which is the potential's less what the bare slabs gain in DFT. That pair's bare film is then compared, by its shape, with a table, made once beforehand, of the substrates that this library's calculations relaxed for the same cut of its face. Here the most like of them lies clearly above the lowest in a cell that tiles this one, of those with no more paired anions. So the film is also started from that lowest slab, strained to fit, and relaxed and run in the same way as the search's. It ends 0.26 J/m² lower, so the work of separation, the film's bare levels and the dipole are that film's. Band edges are those of the unstrained bulk crystals in HSE06, plus any spin–orbit shift, lined up by the atoms' potentials in each slab's middle, and followed to the interface along any field there. The spin–orbit shifts of CaGeN₂ are from r²SCAN in VASP.", "check_against_measurements": {"summary": "The barriers were compared with published measurements on 249 pairs, whatever face was measured and with a pair's two barriers related by its measured gap, and were 0.45 eV off for electrons and 0.53 for holes (root mean square), with the largest misses on wide gaps. Their differences between two substrates under one metal beat predicting none, though for electrons only narrowly without the gaps of over 5 eV, but those between two metals on one substrate didn't: they were 0.44 eV off against 0.38, though 70% of those measured at 0.2 eV or more had the right sign. The works were compared with those of 62 pairs, mostly from liquid drops on ceramics or glass and then raised by 28% (the median by which the solid metals' calculated surface energies exceed their liquids' measured surface tensions), and were 0.76 J/m² too high on average, most of all on nitrides, SiC and diamond, and their differences were worse than predicting none (1.04 against 0.54 J/m²). The dipole is unchecked. Where two metals' barriers were calculated to differ by 0.65 eV or more, the measured difference was typically a third of that, so a ranking of metals is the calculation's, and may not hold in real contacts. The 25 electron barriers that were calculated at 0.6 eV or less, with 1.5 eV or more for holes, were 0.5 eV too low on average. About a fifth of the library was added after this comparison: most of its magnets, ordered alloys and semimetals, every crystal of over 24 atoms, and those with Pr, Nd or a noble gas. Eleven electron barriers with those metals, seven of them Cr's, were then 0.77 eV off, or 0.43 without Cr on BN, which was 2.2 eV too low. Three more were stopped unfinished.", "properties": {"electron barrier": {"bar": "missed, with an error in a change of substrate of 0.63 eV, against a bar of 0.40 and 1.31 for predicting no change", "least_change_taken_as_resolved": "0.65 eV"}, "hole barrier": {"bar": "missed, with an error in a change of substrate of 0.80 eV, against a bar of 0.40 and 1.71 for predicting no change", "least_change_taken_as_resolved": "0.8 eV"}}, "failed": {"a barrier's change between two metals on one substrate": "an error of 0.44 eV, against a bar of 0.40 and 0.38 for predicting no change", "work of separation": "an error in a change of 1.04 J/m², against a bar of 0.45 and 0.54 for predicting no change"}}, "known_limit": "Against measurements of liquid metals on crystals with a gap, this method's works of separation did worse than predicting no change. They are those of ideal, clean faces, and can be many times the measured ones, above all on diamond, SiC and nitrides.", "warnings": ["Nothing tests how far the two crystals would react in time, or whether this interface could be grown. Other faces, endings or oxygen contents can give very different values."], "caution": "Some of these results are doubtful; see the notes after them.", "substrate": {"formula": "CaGeN2", "space_group": "I-42d", "lattice_lengths_A": [5.435, 5.435, 7.067], "face": "(100)", "cells_in_the_ending": 1, "outer_planes_before_relaxing": "N, N at 0.4 Å, Ca₂Ge₂ at 1.8 Å, N at 2.7 Å (the cut goes through a plane of N₂, and leaves it partly filled, with N)", "on_the_relaxed_bare_face": "each element's outermost atom lies at a depth of 0.0 Å for N, 0.6 Å for Ca and 1.3 Å for Ge", "hse06_gap_eV": 4.01, "r2scan_rvv10_gap_without_spin_orbit_coupling_eV": 3.28, "spin_orbit_coupling_included": true, "bare_ionisation_energy_eV": null, "bare_electron_affinity_eV": null}, "film": {"formula": "Pd3S", "space_group": "Cmcm", "lattice_lengths_A": [7.367, 5.358, 6.299], "face": "(001)", "cells_in_the_ending": 1, "outer_planes_before_relaxing": "Pd, Pd₂S at 1.6 Å", "on_the_relaxed_bare_face": "each element's outermost atom lies at a depth of 0.0 Å for S and 0.2 Å for Pd", "note": "The lattice lengths are the unstrained crystal's, and the bare levels the strained film's.", "bare_work_function_eV": 5.15}, "fit": "2 cells of Pd₃S(001) on 1 of CaGeN₂(100), with [010] along [010], in 38.4 Å² and 88 atoms; the film is strained by +1.4% and −4.1% in the plane and +2.2% along its normal", "values": {"electron_barrier_eV": 2.93, "hole_barrier_eV": 1.08, "work_of_separation_J_per_m2": 2.1, "shortest_distance_across_A": 1.99, "interface_dipole_eV": null}, "standard_errors": {"electron_barrier_eV": 0.08, "hole_barrier_eV": 0.08, "work_of_separation_J_per_m2": 0.14, "shortest_distance_across_A": 0.04, "interface_dipole_eV": null}, "definitions": {"electron_barrier_eV": "The substrate's conduction edge less the Fermi level.", "hole_barrier_eV": "The Fermi level less the substrate's valence edge.", "work_of_separation_J_per_m2": "The energy to part the interface into two relaxed slabs, with the film still strained.", "shortest_distance_across_A": "The shortest distance between an atom of the substrate and one of the film.", "interface_dipole_eV": "How far joining raises the film's levels against the substrate's, from where a common vacuum level puts them.", "standard_errors": "Rough allowances for tied endings or joined cells, a field in a slab, charge in r²SCAN's bands or a semimetal's gap on the k-mesh. They aren't statistical, and leave out the method's own error."}, "search": ["the learned potential PET-MAD, with D3's dispersion, relaxed 64 placings of 4 pairs of endings, and has a work of separation of 2.42 J/m² for this one, against its own bare slabs", "CaGeN₂ ends, before relaxing and in one cell of its face, in N, N at 0.4 Å, Ca₂Ge₂ at 1.8 Å, N at 2.7 Å (the cut goes through a plane of N₂, and leaves it partly filled, with N)", "Pd₃S ends, before relaxing and in one cell of its face, in Pd, Pd₂S at 1.6 Å"], "other_endings": ["with CaGeN₂ ending in N, N at 0.4 Å, Ca₂Ge₂ at 1.4 Å, N at 2.3 Å (the cut goes through a plane of N₂, and leaves it partly filled, with N), the search's own cells rank 0.14 J/m² behind in the same DFT, and that pair was taken no further", "with CaGeN₂ ending in N, N at 0.4 Å, Ca₂Ge₂ at 1.4 Å, N at 2.3 Å (the cut goes through a plane of N₂, and leaves it partly filled, with N) and Pd₃S ending in Pd₂S, Pd at 1.6 Å, the search's own cells rank 0.51 J/m² behind in the same DFT, and that pair was taken no further", "another pair of endings ties with the first, in this ranking or in the potential's alone, so its values could have come first"], "bonding": "shortest distance across 1.99 Å (Pd–N, the film's atom first); contacts within 1.17 times their covalent radii and 0.7 Å of both atoms' shortest: Pd–N 7.8 per nm² at 1.99–2.09 Å, Pd–Ge 5.2 per nm² at 2.39 Å", "structure": {"cell_A": [[5.435, 0.0, 0.0], [0.0, 7.067, 0.0], [0.0, 0.0, 44.8]], "symbols": "N N Ca Ca Ge Ge N N N N Ca Ca Ge Ge N N N N Ca Ca Ge Ge N N N N Ca Ca Ge Ge N N N N Ca Ca Ge Ge N N N N Ca Ca Ge Ge N N N N Ca Ca Ge Ge N N Pd Pd S Pd Pd Pd S Pd Pd Pd S Pd Pd Pd S Pd Pd Pd S Pd Pd Pd S Pd Pd Pd S Pd Pd Pd S Pd", "substrate_atoms": 56, "positions_from_the_learned_potential_A": [[1.87, 6.69, 6.84], [2.94, 0.12, 7.08], [5.25, 0.2, 8.13], [2.71, 4.98, 8.3], [0.01, 3.68, 8.24], [2.55, 1.91, 8.28], [4.14, 2.55, 9.05], [0.96, 4.19, 9.8], [1.76, 0.92, 9.64], [4.09, 6.13, 9.99], [2.8, 3.4, 11.07], [0.06, 1.82, 10.96], [2.74, 7.06, 10.94], [0.03, 5.29, 10.99], [1.38, 6.21, 11.9], [3.66, 0.94, 12.28], [4.52, 4.46, 12.36], [1.36, 2.65, 12.77], [0.0, 0.0, 13.7], [2.72, 5.3, 13.7], [0.0, 3.53, 13.7], [2.72, 1.77, 13.7], [4.08, 2.65, 14.63], [0.93, 4.42, 15.06], [1.79, 0.88, 15.06], [4.08, 6.18, 15.49], [2.72, 3.53, 16.42], [0.0, 1.77, 16.42], [2.72, 0.0, 16.42], [0.0, 5.3, 16.42], [1.36, 6.18, 17.34], [3.65, 0.88, 17.78], [4.51, 4.42, 17.78], [1.36, 2.65, 18.21], [0.0, 0.0, 19.13], [2.72, 5.3, 19.13], [0.0, 3.53, 19.13], [2.72, 1.77, 19.13], [4.08, 2.65, 20.06], [0.94, 4.37, 20.5], [1.79, 0.86, 20.46], [4.08, 6.16, 20.93], [2.78, 3.47, 21.86], [0.07, 1.94, 21.85], [2.74, 0.03, 21.85], [0.03, 5.31, 21.84], [1.38, 6.19, 22.76], [3.65, 1.18, 23.0], [4.54, 4.33, 23.15], [1.42, 2.79, 23.85], [0.0, 0.12, 24.57], [2.68, 4.98, 24.6], [5.42, 3.66, 24.65], [2.78, 1.7, 24.58], [2.39, 0.07, 25.25], [0.26, 5.2, 25.72], [3.66, 4.9, 37.76], [3.65, 0.56, 37.77], [0.08, 6.26, 37.96], [4.43, 2.73, 36.27], [5.23, 0.56, 34.65], [5.23, 4.9, 34.65], [3.35, 6.26, 34.64], [4.41, 2.73, 33.04], [3.58, 4.91, 31.5], [3.59, 0.58, 31.38], [0.01, 6.25, 31.47], [4.45, 2.85, 29.77], [5.18, 0.54, 28.36], [5.06, 4.76, 27.73], [3.38, 6.23, 28.36], [4.18, 2.52, 26.33], [0.94, 1.37, 37.76], [0.94, 4.09, 37.77], [2.8, 2.73, 37.96], [1.71, 6.26, 36.27], [2.51, 4.09, 34.65], [2.52, 1.37, 34.65], [0.63, 2.73, 34.64], [1.69, 6.26, 33.04], [0.86, 1.36, 31.37], [0.86, 4.07, 31.48], [2.76, 2.74, 31.39], [1.65, 6.19, 29.87], [2.45, 4.05, 28.27], [2.52, 1.35, 28.34], [0.62, 2.66, 28.06], [1.66, 6.28, 26.88]], "relaxed_positions_A": [[1.87, 6.69, 6.84], [2.94, 0.12, 7.08], [5.25, 0.2, 8.13], [2.71, 4.98, 8.3], [0.01, 3.68, 8.24], [2.55, 1.91, 8.28], [4.14, 2.55, 9.05], [0.96, 4.19, 9.8], [1.76, 0.92, 9.64], [4.09, 6.13, 9.99], [2.8, 3.4, 11.07], [0.06, 1.82, 10.96], [2.74, 7.06, 10.94], [0.03, 5.29, 10.99], [1.38, 6.21, 11.9], [3.66, 0.94, 12.28], [4.52, 4.46, 12.36], [1.36, 2.65, 12.77], [0.0, 0.0, 13.7], [2.72, 5.3, 13.7], [0.0, 3.53, 13.7], [2.72, 1.77, 13.7], [4.08, 2.65, 14.63], [0.93, 4.42, 15.06], [1.79, 0.88, 15.06], [4.08, 6.18, 15.49], [2.72, 3.53, 16.42], [0.0, 1.77, 16.42], [2.72, 0.0, 16.42], [0.0, 5.3, 16.42], [1.36, 6.18, 17.34], [3.65, 0.88, 17.78], [4.51, 4.42, 17.78], [1.36, 2.65, 18.21], [0.0, 0.0, 19.13], [2.72, 5.3, 19.13], [0.0, 3.53, 19.13], [2.72, 1.77, 19.13], [4.08, 2.65, 20.06], [0.94, 4.37, 20.51], [1.79, 0.86, 20.46], [4.08, 6.15, 20.93], [2.78, 3.48, 21.85], [0.08, 1.96, 21.85], [2.74, 0.03, 21.84], [0.03, 5.31, 21.85], [1.38, 6.19, 22.78], [3.67, 1.18, 23.0], [4.54, 4.33, 23.16], [1.44, 2.8, 23.84], [0.01, 0.14, 24.59], [2.68, 4.98, 24.58], [5.42, 3.65, 24.66], [2.79, 1.72, 24.56], [2.45, 0.08, 25.26], [0.28, 5.19, 25.76], [3.64, 4.91, 37.78], [3.63, 0.57, 37.78], [0.06, 6.27, 37.97], [4.41, 2.74, 36.28], [5.21, 0.56, 34.67], [5.21, 4.91, 34.66], [3.33, 6.27, 34.65], [4.39, 2.74, 33.05], [3.54, 4.89, 31.44], [3.54, 0.59, 31.39], [-0.03, 6.25, 31.51], [4.44, 2.82, 29.77], [5.17, 0.52, 28.32], [5.07, 4.74, 27.71], [3.37, 6.21, 28.44], [4.17, 2.5, 26.34], [0.92, 1.38, 37.78], [0.92, 4.1, 37.78], [2.78, 2.74, 37.97], [1.69, 6.27, 36.28], [2.49, 4.1, 34.67], [2.5, 1.38, 34.66], [0.61, 2.73, 34.65], [1.67, 6.27, 33.05], [0.81, 1.35, 31.39], [0.83, 4.08, 31.51], [2.73, 2.73, 31.41], [1.59, 6.2, 29.89], [2.42, 4.05, 28.33], [2.52, 1.34, 28.32], [0.6, 2.65, 28.1], [1.69, 6.23, 26.86]], "largest_force_eV_per_A": 0.031}, "notes_on_the_results": {"warnings": ["The slab of CaGeN₂ carries a field, by which its levels are put 0.54 eV higher at the interface than in its middle. The values are less sure for that.", "Alone, the slab of CaGeN₂ has states deep in its gap, as a face that isn't fully reconstructed does. Its bare levels, the dipole and the work may therefore be far from a real surface's, and so may the line-up where the crystals hardly bond.", "The joined cell has rearranged, moving an atom of N in CaGeN₂ by 2.0 Å, and another search could end elsewhere.", "Alone, the slab of CaGeN₂ has rearranged, moving an atom of N by 2.2 Å, much as in the joined cell. Its bare levels are that slab's, and the work is measured against it.", "Alone, the slab of Pd₃S has rearranged, moving an atom of Pd by 2.0 Å. Its bare levels are that slab's, and the work is measured against it.", "The joined cell is the search's own, and wasn't started again from the lower bare film, so it may not be the lowest. A lower one would have a higher work, and could have another line-up and dipole.", "The comparison with measurements had each search's own bare slabs and joined cell, so it doesn't test a work that is found this way."], "why_null": "Values of bare_ionisation_energy_eV, bare_electron_affinity_eV and interface_dipole_eV that aren't known to be sound are left out."}, "run_times": ["structure search with the learned potential PET-MAD and D3 (88 atoms): 367 s on 16 vCPUs (AMD EPYC).", "r²SCAN+rVV10 potentials and edges of a bulk crystal in our DFT code (8 atoms): 5 s on 16 vCPUs (AMD EPYC).", "HSE06 band edges of a bulk crystal in our DFT code (8 atoms): 9 s on 16 vCPUs (Intel Xeon).", "r²SCAN+rVV10 relaxation of a slab in our DFT code, 7 runs (32 to 88 atoms): 56 to 404 s each on 16 vCPUs (AMD EPYC, Intel Xeon).", "r²SCAN+rVV10 single point of a slab in our DFT code, 7 runs (32 to 88 atoms): 56 to 412 s each on 16 vCPUs (Intel Xeon).", "r²SCAN+rVV10 relaxation of the film that starts from the table's slab in our DFT code (32 atoms): 142 s on 16 vCPUs (Intel Xeon).", "r²SCAN+rVV10 single point of the film that starts from the table's slab in our DFT code (32 atoms): 101 s on 16 vCPUs (Intel Xeon).", "HSE06 band edges of CaGeN₂, at listed points and over the zone, in our DFT code (8 atoms): 17 s on 16 vCPUs (AMD EPYC)."]}